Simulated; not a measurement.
{"series": "Ordered monolayers: R–NH₂ → RNH₂*; bare α-Al₂O₃(1-102); 4.11 molecules per nm²", "what_changes": "the tail", "about": "These values are gathered from the members' own records, and the series may have further members that aren't given here. A pair of members is compared in the methods that have both. The methods disagree on it if two put it in opposite orders, each by more than any stated margin, and it's otherwise too close to tell if one is within that margin. Signs are counted likewise. A percentage is null where the mean size is within the margin. Agreement between methods doesn't show that they're right.", "quantities": [{"quantity": "the energy of the equation, per molecule, in eV", "methods_and_checks": ["Plane-wave PAW DFT in VASP 6.6.1, at 0 K with no vibrations. rev-vdW-DF2 relaxed the structures, and r²SCAN+rVV10, optB88-vdW and BEEF-vdW are single points on those. These calculations missed our marks against measured monolayers, as their changes of work function are off by 69 to 87%, mostly too negative, and their energies are unchecked. A second, harder search of 55 random layers found a packing over 0.1 eV lower for 3 of them, by up to 0.3 eV (16%). It moved their changes of work function, which depend strongly on the packing, by about 0.14 eV (12%) on average, and by up to 1.6 eV."], "members": [{"member": "R = butyl", "rev-vdW-DF2": -1.98, "r²SCAN+rVV10": -2.1, "optB88-vdW": -2.17, "BEEF-vdW": -1.56}, {"member": "R = phenyl", "rev-vdW-DF2": -1.84, "r²SCAN+rVV10": -1.98, "optB88-vdW": -2.04, "BEEF-vdW": -1.41}, {"member": "R = octyl", "rev-vdW-DF2": -2.34, "r²SCAN+rVV10": -2.49, "optB88-vdW": -2.67, "BEEF-vdW": -1.81}, {"member": "R = dodecyl", "rev-vdW-DF2": -2.69, "r²SCAN+rVV10": -2.86, "optB88-vdW": -3.17, "BEEF-vdW": -2.05}, {"member": "R = octadecyl", "rev-vdW-DF2": -3.22, "r²SCAN+rVV10": -3.41, "optB88-vdW": -3.91, "BEEF-vdW": -2.41}], "agreement": {"margin": 0.1, "all methods": {"on_each_member's_sign": {"agree": 5, "disagree": 0}, "on_each_pair's_order": {"agree": 10, "disagree": 0}}, "r²SCAN+rVV10 against rev-vdW-DF2": {"on_each_member's_sign": {"agree": 5, "disagree": 0}, "on_each_pair's_order": {"agree": 10, "disagree": 0}, "mean_difference": -0.154, "mean_absolute_difference_as_percent_of_the_mean_size": 6.4, "mean_absolute_difference_in_changes_between_members_as_percent_of_their_mean_size": 4.9}, "optB88-vdW against rev-vdW-DF2": {"on_each_member's_sign": {"agree": 5, "disagree": 0}, "on_each_pair's_order": {"agree": 10, "disagree": 0}, "mean_difference": -0.378, "mean_absolute_difference_as_percent_of_the_mean_size": 15.7, "mean_absolute_difference_in_changes_between_members_as_percent_of_their_mean_size": 36.9}, "BEEF-vdW against rev-vdW-DF2": {"on_each_member's_sign": {"agree": 5, "disagree": 0}, "on_each_pair's_order": {"agree": 10, "disagree": 0}, "mean_difference": 0.566, "mean_absolute_difference_as_percent_of_the_mean_size": 23.4, "mean_absolute_difference_in_changes_between_members_as_percent_of_their_mean_size": 28.5}}}, {"quantity": "the change of work function, in eV", "methods_and_checks": ["Plane-wave PAW DFT in VASP 6.6.1, at 0 K with no vibrations. rev-vdW-DF2 relaxed the structures, and r²SCAN+rVV10, optB88-vdW and BEEF-vdW are single points on those. These calculations missed our marks against measured monolayers, as their changes of work function are off by 69 to 87%, mostly too negative, and their energies are unchecked. A second, harder search of 55 random layers found a packing over 0.1 eV lower for 3 of them, by up to 0.3 eV (16%). It moved their changes of work function, which depend strongly on the packing, by about 0.14 eV (12%) on average, and by up to 1.6 eV."], "members": [{"member": "R = butyl", "rev-vdW-DF2": -2.22, "r²SCAN+rVV10": -2.23, "optB88-vdW": -2.23, "BEEF-vdW": -2.21}, {"member": "R = phenyl", "rev-vdW-DF2": -1.77, "r²SCAN+rVV10": -1.77, "optB88-vdW": -1.78, "BEEF-vdW": -1.75}, {"member": "R = octyl", "rev-vdW-DF2": -2.19, "r²SCAN+rVV10": -2.19, "optB88-vdW": -2.2, "BEEF-vdW": -2.17}, {"member": "R = dodecyl", "rev-vdW-DF2": -2.18, "r²SCAN+rVV10": -2.18, "optB88-vdW": -2.19, "BEEF-vdW": -2.17}, {"member": "R = octadecyl", "rev-vdW-DF2": -2.17, "r²SCAN+rVV10": -2.17, "optB88-vdW": -2.18, "BEEF-vdW": -2.16}], "agreement": {"margin": 0.3, "all methods": {"on_each_member's_sign": {"agree": 5, "disagree": 0}, "on_each_pair's_order": {"agree": 4, "disagree": 0, "too_close_to_tell": 6}}, "r²SCAN+rVV10 against rev-vdW-DF2": {"on_each_member's_sign": {"agree": 5, "disagree": 0}, "on_each_pair's_order": {"agree": 4, "disagree": 0, "too_close_to_tell": 6}, "mean_difference": -0.002, "mean_absolute_difference_as_percent_of_the_mean_size": 0.1, "mean_absolute_difference_in_changes_between_members_as_percent_of_their_mean_size": null}, "optB88-vdW against rev-vdW-DF2": {"on_each_member's_sign": {"agree": 5, "disagree": 0}, "on_each_pair's_order": {"agree": 4, "disagree": 0, "too_close_to_tell": 6}, "mean_difference": -0.01, "mean_absolute_difference_as_percent_of_the_mean_size": 0.5, "mean_absolute_difference_in_changes_between_members_as_percent_of_their_mean_size": null}, "BEEF-vdW against rev-vdW-DF2": {"on_each_member's_sign": {"agree": 5, "disagree": 0}, "on_each_pair's_order": {"agree": 4, "disagree": 0, "too_close_to_tell": 6}, "mean_difference": 0.014, "mean_absolute_difference_as_percent_of_the_mean_size": 0.7, "mean_absolute_difference_in_changes_between_members_as_percent_of_their_mean_size": null}}}]}